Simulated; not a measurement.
{"series": "The slip by 1/3[-1 2 -1 0] on (1 0 -1 0) in hcp Ru, by normal strain", "what_changes": "the normal strain", "about": "These values are gathered from the members' own records, and the series may have further members that aren't given here. A pair of members is compared in the methods that have both. The methods disagree on it if two put it in opposite orders, each by more than any stated margin, and it's otherwise too close to tell if one is within that margin. Signs are counted likewise. A percentage is null where the mean size is within the margin. Agreement between methods doesn't show that they're right.", "quantities": [{"quantity": "the highest energy on the straight path, in mJ/m²", "methods_and_checks": [{"for": ["−3% of normal strain", "+3% of normal strain"], "about": "r²SCAN relaxed a member in the DFT code, with plane waves and PAW, and any other functional is a single point on that structure, scaled to its own volume but for HSE06 and TASK. The strain lies along the normal, with the plane's lattice held. Every functional's energy is at r²SCAN's constant normal stress, and counts the work done against that, which is most of the strain's effect, so their agreement on it says little. The energy of slip hasn't been checked against measurements. The effect of strain or of carriers hasn't been checked against measurements."}, {"for": ["none"], "about": "r²SCAN relaxed a member in the DFT code, with plane waves and PAW, and any other functional is a single point on that structure, scaled to its own volume but for HSE06 and TASK. The energy of slip hasn't been checked against measurements."}], "members": [{"member": "−3% of normal strain", "r2SCAN": 1606.0, "PBEsol": 1663.0, "RPBE": 1499.0, "LDA": 1704.0}, {"member": "none", "r2SCAN": 1213.0, "PBEsol": 1260.0, "RPBE": 1096.0, "LDA": 1304.0}, {"member": "+3% of normal strain", "r2SCAN": 891.0, "PBEsol": 934.0, "RPBE": 766.0, "LDA": 981.0}], "agreement": {"margin": 5.0, "all methods": {"on_each_member's_sign": {"agree": 3, "disagree": 0}, "on_each_pair's_order": {"agree": 3, "disagree": 0}}, "PBEsol against r2SCAN": {"on_each_member's_sign": {"agree": 3, "disagree": 0}, "on_each_pair's_order": {"agree": 3, "disagree": 0}, "mean_difference": 49.0, "mean_absolute_difference_as_percent_of_the_mean_size": 4.0, "mean_absolute_difference_in_changes_between_members_as_percent_of_their_mean_size": 2.0}, "RPBE against r2SCAN": {"on_each_member's_sign": {"agree": 3, "disagree": 0}, "on_each_pair's_order": {"agree": 3, "disagree": 0}, "mean_difference": -116.0, "mean_absolute_difference_as_percent_of_the_mean_size": 9.4, "mean_absolute_difference_in_changes_between_members_as_percent_of_their_mean_size": 2.5}, "LDA against r2SCAN": {"on_each_member's_sign": {"agree": 3, "disagree": 0}, "on_each_pair's_order": {"agree": 3, "disagree": 0}, "mean_difference": 93.0, "mean_absolute_difference_as_percent_of_the_mean_size": 7.5, "mean_absolute_difference_in_changes_between_members_as_percent_of_their_mean_size": 1.1}}}, {"quantity": "the highest energy on the path that relaxes sideways, in mJ/m²", "methods_and_checks": [{"for": ["−3% of normal strain", "+3% of normal strain"], "about": "r²SCAN relaxed a member in the DFT code, with plane waves and PAW, and any other functional is a single point on that structure, scaled to its own volume but for HSE06 and TASK. The strain lies along the normal, with the plane's lattice held. Every functional's energy is at r²SCAN's constant normal stress, and counts the work done against that, which is most of the strain's effect, so their agreement on it says little. The energy of slip hasn't been checked against measurements. The effect of strain or of carriers hasn't been checked against measurements."}, {"for": ["none"], "about": "r²SCAN relaxed a member in the DFT code, with plane waves and PAW, and any other functional is a single point on that structure, scaled to its own volume but for HSE06 and TASK. The energy of slip hasn't been checked against measurements."}], "members": [{"member": "−3% of normal strain", "r2SCAN": 1504.0, "PBEsol": 1572.0, "RPBE": 1400.0, "LDA": 1605.0}, {"member": "none", "r2SCAN": 1177.0, "PBEsol": 1235.0, "RPBE": 1068.0, "LDA": 1272.0}, {"member": "+3% of normal strain", "r2SCAN": 877.0, "PBEsol": 918.0, "RPBE": 755.0, "LDA": 963.0}], "agreement": {"margin": 5.0, "all methods": {"on_each_member's_sign": {"agree": 3, "disagree": 0}, "on_each_pair's_order": {"agree": 3, "disagree": 0}}, "PBEsol against r2SCAN": {"on_each_member's_sign": {"agree": 3, "disagree": 0}, "on_each_pair's_order": {"agree": 3, "disagree": 0}, "mean_difference": 55.7, "mean_absolute_difference_as_percent_of_the_mean_size": 4.7, "mean_absolute_difference_in_changes_between_members_as_percent_of_their_mean_size": 4.3}, "RPBE against r2SCAN": {"on_each_member's_sign": {"agree": 3, "disagree": 0}, "on_each_pair's_order": {"agree": 3, "disagree": 0}, "mean_difference": -112.0, "mean_absolute_difference_as_percent_of_the_mean_size": 9.4, "mean_absolute_difference_in_changes_between_members_as_percent_of_their_mean_size": 2.9}, "LDA against r2SCAN": {"on_each_member's_sign": {"agree": 3, "disagree": 0}, "on_each_pair's_order": {"agree": 3, "disagree": 0}, "mean_difference": 94.0, "mean_absolute_difference_as_percent_of_the_mean_size": 7.9, "mean_absolute_difference_in_changes_between_members_as_percent_of_their_mean_size": 2.4}}}]}